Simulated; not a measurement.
{"formula": "FrAgPuS3", "space_group": "Cmcm", "property": "effective masses", "method": {"name": "r²SCAN+rVV10 without spin–orbit coupling or phonons, as the bare bands' conductivity masses, averaged over each edge's carriers at 300 K", "program": "The DFT code and BoltzTraP2 26.3.1", "known_error": "We have no test on magnets or on bands as narrow as its electrons', whose masses depend strongly on the functional, and whose real carriers often hop as small polarons."}, "notes": ["A carrier's mass is the harmonic mean over directions.", "The distance to the next band is the least at one k-point, among the states within 0.1 eV of the edge.", "A density-of-states mass is that of one band with both spins which would hold as many carriers.", "The moments are held in their order, which a real crystal may have lost at 300 K. Another order, even of nearly the same energy, can halve or double a heavy mass.", "Values are capped at 50 mₑ. A heavier mass is only rough, and the interpolation's noise can make it far too light.", "In reality an actinide's 5f bands are much changed by spin–orbit coupling and by correlation, which are left out, so the figures for any edge that is made of them are only a rough guide.", "Coordinates of k are in the reciprocal axes of the conventional cell.", "The remaining notes are on the crystal's structure and ground state.", "Nearly all the compounds of Fr from which the hull is built are copies of like elements' compounds, so a missing competing phase is likelier than usual.", "A partly filled 5f shell has several states in r²SCAN, and a calculation can end in one that is up to 0.1 eV per atom above the lowest, with another gap and another ranking of the magnetic orders.", "r²SCAN puts the filled 5f levels of plutonium too high and the empty ones too low, so the real gap may be much wider than r²SCAN's.", "r²SCAN+rVV10 can choose the wrong magnetic order, or give one to a crystal that really has none."], "caution": "Some of these results are doubtful; see the notes after them.", "values": {"electron_mass_mₑ": 7.6, "electron_masses_by_direction_mₑ": {"along a": 3.5, "along c": 9.4, "along b": "over 50"}, "electron_density_of_states_mass_mₑ": 6.4, "effective_density_of_conduction_states_at_300_K_per_cm3": 4.1e+20, "conduction_bottom_at": "zone-boundary point k = (0.5, 0.5, 0)", "distance_to_the_next_conduction_band_of_its_spin_eV": 0.0, "distance_to_the_conduction_bottom_of_the_other_spin_eV": 1.33, "hole_mass_mₑ": 1.8, "hole_masses_by_direction_mₑ": {"along c": 0.72, "along a": 3.7, "along b": 22}, "hole_density_of_states_mass_mₑ": 1.9, "effective_density_of_valence_states_at_300_K_per_cm3": 6.3e+19, "valence_top_at": "Γ", "distance_to_the_next_valence_band_of_its_spin_eV": 0.22, "distance_to_the_valence_top_of_the_other_spin_eV": 0.42}, "structure": {"cell": {"a": 4.125, "b": 15.369, "c": 10.494}, "sites": [["Fr", "4c", 0, 0.2586, 0.25], ["Ag", "4c", 0, 0.5446, 0.25], ["Pu", "4a", 0, 0, 0], ["S", "4c", 0, 0.9476, 0.25], ["S", "8f", 0, 0.3868, 0.5371]], "relaxed_in": "r²SCAN+rVV10", "starting_structure": "a guess, made by putting other elements into another crystal's structure, with its cell estimated from like compounds, by learned potentials and a fit to DFT's volumes"}, "ground_state": {"method": "r²SCAN+rVV10", "program": "dft", "energy_above_hull_meV_per_atom": 0, "magnetic_order": "ferromagnetic", "kind_of_order_is_decided_in_this_method": false}, "notes_on_the_results": {"notes": ["Electrons, whose edge lies at the zone-boundary point k = (0.5, 0.5, 0): 3.49 mₑ along a, 9.44 along c and 220 along b, with a harmonic mean of 7.56. Their density-of-states mass, that of one band with both spins which would hold as many carriers as all their valleys do, is 6.39 mₑ. At the edge's own wavevector, the next band of its spin lies 0.07 eV higher. Among the states within 0.1 eV of the edge, that vertical distance falls to zero. The other spin's edge lies about 1.33 eV higher.", "HSE06 puts the conduction bottom near k = (0.33, 0, 0), so the electrons' masses may differ from these.", "HSE06 puts the valence top at zone-boundary point k = (0, 1, 0), so the holes' masses may differ from these.", "The gap of these bands, 0.31 eV, is well under HSE06's, 1.31, so their edges may be other states than the real ones, or have other shapes.", "A check of the slopes at some points suggests that the interpolation makes the electrons about 7% too light.", "The remaining notes are on the crystal's structure and ground state.", "The ground state's moments on plutonium are the spins alone, without the orbital moments that spin–orbit coupling brings. The real moments on plutonium, and their order, may be quite different, or they may vanish.", "The magnetic order is undecided, since the lowest states are too close to rank with confidence."]}, "run_times": {"this_property": ["r²SCAN+rVV10 single point with band energies, 6 runs (12 atoms, 120 k-points, spin-polarised): from 62 s (bands at 1 k-point) to 2.5 min (bands at 320 k-points) on 16 vCPUs (Intel Xeon), summing to 11 min.", "BoltzTraP2, band interpolation and Boltzmann transport (12 atoms, 13 bands, 491 irreducible k-points): 4 s on 4 vCPUs (AMD EPYC).", "Together these used 3.0 vCPU-hours."]}}